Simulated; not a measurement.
{"title": "The binding of Ru–C pairs in CuAl₂", "host": {"structure": "the θ phase", "space_group": "I4/mcm (140)", "sites_in_the_supercell": 96, "its_shortest_side_Å": 12.0}, "method": "Plane-wave PAW DFT in VASP 6.6.1, at 0 K and with no zero-point energy, in one periodic supercell of the ideal crystal. The learned potential PET-MAD proposed starts, and r²SCAN relaxed them. PBEsol and RPBE are single points on those structures, scaled to each one's own volume, and might themselves prefer others. All three share r²SCAN's corrections for a denser k-mesh and for elastic images. Relaxations were at a fixed lattice, at 420 eV on a 2×2×2 shifted mesh. The pairs' began shaken, and any symmetry that they nearly ended with was then made exact. The guests' values are from final single points at 500 eV, on a 4×4×4 shifted mesh, with Gaussian smearing of 0.2 eV extrapolated to none. The denser mesh is 6×6×6 shifted, with r²SCAN's density held, so VASP warns of its stress and forces, which aren't used. The ratios of the host's axes are r²SCAN's in our DFT code, another code. The potential relaxed 33 placings of the pair, and r²SCAN 3 of those: the nearest few, and the potential's lowest. So a lower form, or a bound one further apart, can have been missed. Sites are compared without the correction for images, in the limit where the host is rich in Al, and another composition can favour another site. Alone, Ru was first relaxed without spin, and then given a starting moment in the final point. No lone moment over 0.15 μB lasted, and the pairs ran without spin. A run with spin began with a few cycles of PBEsol+U, which aren't meant to converge, so that its moments started full. No value has a U.", "definitions": "A binding energy is the total energy of the two lone guests' cells, less that of the pair's cell and the perfect one, so it's positive where they attract. It's corrected for each cell's elastic energy with its periodic images, by point dipoles in an anisotropic continuum, from r²SCAN's stresses and stiffness in all three methods. Each guest is on the site that r²SCAN found lowest for it alone, of those listed as tried, and may shift in a pair. Only the lowest place of each sort is given, and another, such as a second kind of void, can lie within 0.03 eV. The host lacks only the atoms that the guests replace. No further vacancy, antisite or third guest takes part, and nothing precipitates, though any of those may lie far lower. Spins are collinear, with no spin–orbit coupling. A relaxation volume is that by which the free crystal would swell, and a moment is that in the atom's own sphere. A guest's neighbours are the host's atoms up to 0.35 Å beyond its nearest. A lone guest's offset of under 0.1 Å from its site may only be left from a shaken start.", "lab_check": "Pairs in compounds haven't been checked against measurements.", "known_errors": "The cell's size is probably the largest error. Going from 108 to 256 atoms moved r²SCAN's binding energy of the closest pair by 0.004 eV (2%) for Al–Al in Cu and 0.005 (10%) for Cu–Cu in Al, but by 0.08 (48%) for Ti–O in Al, whose greatest fell by 0.06 (60%). So one of under about 0.1 eV may be the cell's, even where the methods agree. Relaxing at the coarser settings can leave 0.02 eV, which is 20% of a weak binding of 0.1 eV. In five cases, denser meshes moved r²SCAN's by up to 0.024 eV (at most 14% of a case's largest), and the other two methods', with the shared correction, by up to 0.04 (at most 42%). In two, a higher cutoff with harder datasets moved them by up to 0.008 eV (5%). Those tests moved a lone guest's relaxation volume by up to 1.3 Å³ (20%). A harder search with the same potential, from another seed, found no lower pair in 6 of 6 cases. All these tests were in Al or Cu, but for one of the self-consistent mesh in Mo. Halving the smearing moves a binding energy by 0.005 eV on average (5% of a weak one), and by up to 0.025. No second code has repeated these values.", "host's_volume_per_atom_Å³": {"r²SCAN": 14.35, "PBEsol": 14.46, "RPBE": 15.27}, "lone_guests_in_r²SCAN": {"Ru": {"site": "in place of Cu", "other_sites_tried_eV_above_it": {"in place of Al": 1.33}, "neighbours_Å": "2 Cu at 2.51, 8 Al at 2.53", "off_its_site_Å": 0.0, "Bader_charge": -3.87, "moment_μB": 0.0, "relaxation_volume_Å³": 4.0, "principal_elastic_dipoles_eV": [2.9, 2.9, 2.9]}, "C": {"site": "between the sites", "other_sites_tried_eV_above_it": {"off-centre in a vacancy of Al": 1.33, "off-centre in a vacancy of Cu": 1.42}, "neighbours_Å": "4 Al at 1.96", "Bader_charge": -2.62, "relaxation_volume_Å³": 7.5, "principal_elastic_dipoles_eV": [4.5, 4.5, 7.0]}}, "pairs": [{"distance_Å": 2.39, "binding_energy_eV": {"r²SCAN": 0.21, "PBEsol": 0.228, "RPBE": 0.127}, "of_which_the_corrections_eV": {"for_images": 0.012, "to_the_densest_mesh": 0.059}, "r²SCAN": {"shared_neighbours": 2, "change_in_relaxation_volume_Å³": -2.4, "host's_largest_move_Å": 0.34, "Ru": {"neighbours_Å": "2 Cu at 2.54, 4 Al at 2.54, 2 Al at 2.57, 2 Al at 2.59", "off_its_site_Å": 0.17, "Bader_charge": -3.19}, "C": {"neighbours_Å": "2 Al at 1.95, 2 Al at 2.03", "Bader_charge": -2.57}}}, {"distance_Å": 3.92, "binding_energy_eV": {"r²SCAN": 0.055, "PBEsol": 0.065, "RPBE": 0.073}, "of_which_the_corrections_eV": {"for_images": 0.011, "to_the_densest_mesh": 0.042}, "r²SCAN": {"shared_neighbours": 1, "change_in_relaxation_volume_Å³": 0.0, "host's_largest_move_Å": 0.2, "Ru": {"neighbours_Å": "1 Al at 2.48, 2 Cu at 2.51, 4 Al at 2.53, 2 Al at 2.54, 1 Al at 2.56", "off_its_site_Å": 0.03, "Bader_charge": -3.96}, "C": {"neighbours_Å": "1 Al at 1.95, 1 Al at 1.96, 2 Al at 1.97", "Bader_charge": -2.62}}}, {"distance_Å": 5.74, "binding_energy_eV": {"r²SCAN": -0.022, "PBEsol": 0.001, "RPBE": 0.016}, "of_which_the_corrections_eV": {"for_images": 0.012, "to_the_densest_mesh": 0.033}, "r²SCAN": {"shared_neighbours": 0, "change_in_relaxation_volume_Å³": 0.4, "host's_largest_move_Å": 0.2, "Ru": {"neighbours_Å": "1 Cu at 2.50, 1 Cu at 2.52, 2 Al at 2.52, 6 Al at 2.53", "off_its_site_Å": 0.03, "Bader_charge": -3.92}, "C": {"neighbours_Å": "1 Al at 1.95, 3 Al at 1.96", "Bader_charge": -2.63}}}], "greatest_binding_energy_of_these_eV": {"r²SCAN": 0.21, "PBEsol": 0.228, "RPBE": 0.127}, "the_methods'_agreement": {"the_closest_form": "attracts in r²SCAN, PBEsol and RPBE", "each_method's_lowest_form": "attracts in r²SCAN, PBEsol and RPBE", "methods_that_prefer_another_form_than_r²SCAN's_by_over_0.02_eV": "none"}, "pairing_constant": {"about": "The number of pairs over the product of the lone guests' numbers, all three counted per host atom, in a dilute solution at equilibrium. It's summed over the listed forms that bind, each by its number of orientations, and has no vibrational or magnetic entropy, so it's good only to an order of magnitude at best. It's less sure where a lone guest rattles on its site, as F does in Cu, whose 24 orientations could as well count as one. The guests may not move fast enough to reach it.", "log10_at_100_°C": {"r²SCAN": 3.9, "PBEsol": 4.2, "RPBE": 3.0}, "log10_at_400_°C": {"r²SCAN": 2.7, "PBEsol": 2.9, "RPBE": 2.3}}, "atoms_near_r²SCAN's_lowest_pair_Å": "Ru 0.00 0.00 0.00; C -2.39 0.00 0.00; Al -1.75 1.16 1.43; Al -1.75 -1.16 -1.43; Al -3.73 -0.96 1.19; Al -3.73 0.96 -1.19; Cu 0.16 0.00 -2.53; Cu 0.16 0.00 2.53; Al -0.74 -2.09 1.25; Al -0.74 2.09 -1.25; Al 1.08 -2.01 -1.19; Al 1.08 2.01 1.19; Al 2.12 -0.92 1.17; Al 2.12 0.92 -1.17; Cu -2.86 -3.08 -0.02; Cu -2.86 3.08 0.02", "doubts": ["Some of these results are doubtful; see the notes after them."], "notes_on_the_results": {"doubts": ["At 3.92 and 5.74 Å, the correction to the densest mesh is over half the size of r²SCAN's binding energy, and a denser one could change it again. The methods share that correction, so their agreement doesn't test it."]}, "run_times": ["a reference's energy against its size, by r²SCAN in VASP, 3 runs (4 to 6 atoms): 88 to 1,612 s each on 32 vCPUs (AMD EPYC).", "a reference's energy against its size, by PBEsol in VASP (6 atoms): 805 s on 32 vCPUs (AMD EPYC).", "a reference's energy against its size, by RPBE in VASP (6 atoms): 822 s on 32 vCPUs (AMD EPYC).", "a relaxation by r²SCAN at the quick settings, in VASP, 17 runs (96 to 97 atoms): 474 to 9,982 s each on 32 vCPUs (AMD EPYC, Intel Xeon).", "the strained host, for its stiffness, by r²SCAN in VASP, 6 runs (6 atoms): 891 to 1,284 s each on 32 vCPUs (AMD EPYC).", "tests of the perfect cell for a distortion and a moment, by r²SCAN in VASP (96 atoms): 3,405 s on 32 vCPUs (Intel Xeon).", "a single point by r²SCAN at the final settings, and on a denser mesh with its density held, in VASP, 9 runs (96 to 97 atoms): 1,790 to 15,825 s each on 32 vCPUs (AMD EPYC, Intel Xeon).", "a search with the learned potential PET-MAD, 9 runs: 29 to 217 s each on 8 vCPUs (AMD EPYC, Intel Xeon).", "a single point by PBEsol at the final settings, in VASP, 6 runs (96 to 97 atoms): 470 to 2,149 s each on 32 vCPUs (AMD EPYC, Intel Xeon).", "a single point by RPBE at the final settings, in VASP, 6 runs (96 to 97 atoms): 765 to 3,352 s each on 32 vCPUs (AMD EPYC)."]}